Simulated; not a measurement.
{"material": "Fd-3m MgAl₂O₄(110) on Fddd Ag₂SeO₄(011)", "family": "junctions of semiconductors and insulators", "design": {"substrate": "Ag2SeO4", "film": "MgAl2O4", "fit": 1}, "method": "One abrupt interface between two stoichiometric slabs in vacuum, at 0 K, with the film strained to the substrate. Indices are on the axes of each space group's standard setting. Each crystal was relaxed beforehand in r²SCAN+rVV10 in VASP. The learned potential PET-MAD ranked its faces and endings, and with D3 chose the arrangement, and but for magnetic metals and some other magnets set the film's thinning and inner displacements and each slab's far face, which DFT holds as they are. r²SCAN+rVV10 in our DFT code (PAW, 480 eV, dipole correction) relaxed up to 6 Å on each side of the interface, and the same atoms of each slab alone, for up to three pairs of endings. The values are those of the pair with the highest work of separation less the cost of its two cuts, which is the potential's less what the bare slabs gain in DFT. Band edges are those of the unstrained bulk crystals in HSE06, plus any spin–orbit shift from r²SCAN in VASP, lined up by the atoms' potentials in each slab's middle, and followed to the interface along any field there.", "check_against_measurements": {"summary": "The valence offsets were compared with published measurements on 103 pairs, whatever face was measured, and the conduction offsets on 40, many of them derived from measured gaps. They were 0.91 and 0.93 eV off (root mean square). Half of the valence offsets were within 0.38 eV, but 19 missed by over 1 eV, and the worst by 3.9 eV. Sorted afterwards, those with a face that is said to be made neutral by a partly filled plane, or with a warning of a field, did no better than predicting no change, and those with a gap of over 6 eV were about 1.2 eV off. The work and the dipole are unchecked. About a fifth of the library was added after this comparison: most of its magnets, ordered alloys and semimetals, every crystal of over 24 atoms, and those with Pr, Nd or a noble gas.", "properties": {"valence offset": {"bar": "missed, with a mean error in a change of 0.92 eV, against a bar of 0.35 and 1.76 for predicting no change", "least_change_taken_as_resolved": "0.95 eV"}, "conduction offset": {"bar": "missed, with a mean error in a change of 0.70 eV, against a bar of 0.35 and 1.42 for predicting no change", "least_change_taken_as_resolved": "0.95 eV"}}}, "known_limit": "Our DFT code often warns that a k-mesh, which is shifted off Γ, lacks the crystal's symmetry. For 107 bulk crystals with that warning, the HSE06 gaps were within 0.1 eV of VASP's. Its effect on the slabs is untested.", "warnings": ["Nothing tests how far the two crystals would react in time, or whether this interface could be grown. Other faces, endings or oxygen contents can give very different values."], "caution": "Some of these results are doubtful; see the notes after them.", "substrate": {"formula": "Ag2SeO4", "space_group": "Fddd", "lattice_lengths_A": [5.957, 10.39, 12.924], "face": "(011)", "cells_in_the_ending": 1, "outer_planes_before_relaxing": "Ag₂O₂, Se₂O₂ at 1.4 Å, O₂ at 1.7 Å, Ag₂O₂ at 2.9 Å", "on_the_relaxed_bare_face": "each element's outermost atom lies at a depth of 0.0 Å for O, 0.5 Å for Ag and 1.3 Å for Se", "hse06_gap_eV": 2.03, "r2scan_rvv10_gap_without_spin_orbit_coupling_eV": 0.72, "spin_orbit_coupling_included": true, "bare_ionisation_energy_eV": 7.1, "bare_electron_affinity_eV": 5.06}, "film": {"formula": "MgAl2O4", "space_group": "Fd-3m", "lattice_lengths_A": [8.062, 8.062, 8.062], "face": "(110)", "cells_in_the_ending": 1, "outer_planes_before_relaxing": "AlO, O at 0.3 Å, Mg₂Al₂O₄ at 1.6 Å, Al₂O₂ at 2.9 Å (the cut goes through a plane of Al₂O₂, and leaves it partly filled, with AlO)", "on_the_relaxed_bare_face": "each element's outermost atom lies at a depth of 0.0 Å for O, 0.4 Å for Al and 1.3 Å for Mg", "note": "The lattice lengths are the unstrained crystal's, and the bare levels the strained film's.", "hse06_gap_eV": 7.27, "r2scan_rvv10_gap_without_spin_orbit_coupling_eV": 6.22, "spin_orbit_coupling_included": false, "bare_ionisation_energy_eV": 8.68, "bare_electron_affinity_eV": 1.41}, "fit": "1 cell of MgAl₂O₄(110) on 1 of Ag₂SeO₄(011), with [1-10] along [100], in 49.4 Å² and 182 atoms; the film is strained by +4.5% and +2.9% in the plane and −1.6% along its normal", "values": {"valence_offset_eV": -0.45, "conduction_offset_eV": 4.78, "work_of_separation_J_per_m2": 1.42, "shortest_distance_across_A": 1.89, "interface_dipole_eV": 1.13, "alignment": "straddling (type I), with the lower conduction edge in Ag₂SeO₄ and the higher valence edge in Ag₂SeO₄"}, "standard_errors": {}, "definitions": {"valence_offset_eV": "The film's valence edge less the substrate's.", "conduction_offset_eV": "The film's conduction edge less the substrate's.", "work_of_separation_J_per_m2": "The energy to part the interface into two relaxed slabs, with the film still strained.", "shortest_distance_across_A": "The shortest distance between an atom of the substrate and one of the film.", "interface_dipole_eV": "How far joining raises the film's levels against the substrate's, from where a common vacuum level puts them."}, "search": ["the learned potential PET-MAD, with D3's dispersion, relaxed 32 placings, and has a work of separation of 1.49 J/m² for this one", "Ag₂SeO₄ ends, before relaxing and in one cell of its face, in Ag₂O₂, Se₂O₂ at 1.4 Å, O₂ at 1.7 Å, Ag₂O₂ at 2.9 Å", "MgAl₂O₄ ends, before relaxing and in one cell of its face, in AlO, O at 0.3 Å, Mg₂Al₂O₄ at 1.6 Å, Al₂O₂ at 2.9 Å (the cut goes through a plane of Al₂O₂, and leaves it partly filled, with AlO)"], "other_endings": [], "bonding": "shortest distance across 1.89 Å (Al–O, the film's atom first); contacts within 1.17 times their covalent radii and 0.7 Å of both atoms' shortest: Al–O 4.0 per nm² at 1.89–2.17 Å, O–Se 2.0 per nm² at 1.95 Å, Mg–O 2.0 per nm² at 2.03 Å, O–Ag 4.0 per nm² at 2.15–2.33 Å", "structure": {"cell_A": [[5.957, 0.0, 0.0], [0.0, 8.291, 0.0], [0.0, 0.0, 57.6]], "symbols": "Ag Ag O O O O Se Se O O O O Ag Ag Ag Ag O O O O Se Se O O O O Ag Ag Ag Ag O O O O Se Se O O O O Ag Ag Ag Ag O O O O Se Se O O O O Ag Ag Ag Ag O O O O Se Se O O O O Ag Ag Ag Ag O O O O Se Se O O O O Ag Ag O Al O Mg Mg Al Al O O O O O O Al Al O O Mg Mg Al Al O O O O O O Al Al O O Mg Mg Al Al O O O O O O Al Al O O Mg Mg Al Al O O O O O O Al Al O O Mg Mg Al Al O O O O O O Al Al O O Mg Mg Al Al O O O O O O Al Al O O Mg Mg Al Al O O O O O Al O", "substrate_atoms": 84, "positions_from_the_learned_potential_A": [[4.48, 4.5, 7.7], [2.94, 0.35, 7.7], [0.47, 3.71, 7.19], [0.99, 7.86, 7.19], [4.94, 1.06, 8.26], [2.48, 5.21, 8.25], [1.5, 3.87, 8.46], [5.93, 8.02, 8.47], [2.47, 2.54, 8.62], [4.96, 6.69, 8.63], [0.83, 8.18, 9.89], [0.65, 4.03, 9.89], [2.88, 6.81, 9.99], [4.54, 2.66, 9.99], [1.51, 1.82, 11.05], [5.94, 5.96, 11.05], [3.53, 0.47, 11.2], [3.92, 4.62, 11.2], [2.04, 6.1, 12.38], [5.4, 1.95, 12.38], [4.47, 0.58, 12.56], [2.98, 4.73, 12.56], [5.4, 7.51, 12.73], [2.04, 3.36, 12.73], [3.91, 4.85, 13.93], [3.53, 0.71, 13.93], [5.96, 3.54, 14.04], [1.49, 7.69, 14.04], [4.47, 6.81, 15.13], [2.98, 2.66, 15.13], [0.55, 5.5, 15.24], [0.94, 1.35, 15.24], [5.02, 2.84, 16.43], [2.43, 6.99, 16.43], [1.49, 5.62, 16.61], [0.0, 1.47, 16.61], [2.43, 4.25, 16.78], [5.02, 0.11, 16.78], [0.94, 1.6, 17.98], [0.55, 5.74, 17.98], [2.98, 0.29, 18.08], [4.47, 4.43, 18.08], [1.49, 3.55, 19.18], [0.0, 7.7, 19.18], [3.53, 2.24, 19.28], [3.91, 6.39, 19.28], [2.04, 7.88, 20.48], [5.4, 3.73, 20.48], [4.47, 2.36, 20.66], [2.98, 6.51, 20.66], [5.4, 1.0, 20.83], [2.04, 5.14, 20.83], [3.91, 6.63, 22.03], [3.53, 2.49, 22.03], [5.96, 5.32, 22.13], [1.49, 1.18, 22.13], [4.47, 0.3, 23.23], [2.98, 4.44, 23.23], [0.55, 7.28, 23.33], [0.94, 3.13, 23.33], [5.02, 4.62, 24.53], [2.43, 0.48, 24.53], [1.49, 7.4, 24.71], [0.0, 3.26, 24.71], [2.43, 6.03, 24.88], [5.02, 1.89, 24.88], [0.95, 3.34, 26.07], [0.53, 7.46, 26.06], [2.98, 1.9, 26.3], [4.41, 6.02, 26.39], [1.7, 5.32, 27.12], [5.64, 1.1, 27.13], [3.45, 3.59, 27.78], [4.03, 7.89, 28.06], [1.75, 0.95, 28.4], [5.36, 5.05, 28.36], [4.51, 3.8, 29.13], [2.68, 8.03, 29.02], [5.02, 2.13, 29.17], [1.95, 6.56, 29.01], [3.0, 0.18, 30.62], [3.35, 4.09, 30.3], [5.58, 6.81, 29.64], [1.51, 3.28, 28.96], [0.09, 3.73, 50.41], [0.08, 2.11, 49.96], [0.08, 0.28, 50.03], [0.08, 5.22, 49.12], [3.06, 3.02, 48.77], [4.71, 8.25, 48.7], [1.41, 8.25, 48.69], [1.46, 1.92, 48.78], [1.61, 6.47, 48.77], [4.66, 1.93, 48.78], [4.51, 6.47, 48.77], [0.08, 0.23, 47.44], [3.06, 8.29, 47.77], [3.06, 6.23, 47.64], [0.08, 2.17, 47.34], [0.08, 4.07, 47.35], [3.06, 4.33, 47.37], [3.06, 1.11, 46.08], [0.08, 7.18, 46.02], [1.57, 4.24, 46.07], [4.55, 4.24, 46.07], [4.36, 6.14, 46.05], [4.7, 2.28, 46.04], [1.76, 6.14, 46.05], [1.42, 2.28, 46.03], [3.06, 4.32, 44.8], [0.08, 4.09, 44.8], [0.08, 2.13, 44.66], [3.06, 6.28, 44.66], [3.06, 8.23, 44.52], [0.08, 0.18, 44.52], [0.08, 5.29, 43.26], [3.06, 3.12, 43.26], [4.55, 0.06, 43.26], [1.57, 0.06, 43.26], [1.4, 2.0, 43.26], [1.74, 6.41, 43.26], [4.72, 2.0, 43.26], [4.38, 6.41, 43.26], [0.08, 0.18, 42.0], [3.06, 8.23, 42.0], [3.06, 6.28, 41.86], [0.08, 2.13, 41.86], [0.08, 4.09, 41.72], [3.06, 4.32, 41.72], [3.06, 1.14, 40.45], [0.08, 7.27, 40.45], [1.57, 4.21, 40.45], [4.55, 4.2, 40.45], [4.38, 6.14, 40.45], [4.72, 2.27, 40.45], [1.74, 6.14, 40.46], [1.4, 2.27, 40.45], [3.06, 4.32, 39.19], [0.08, 4.09, 39.19], [0.08, 2.13, 39.05], [3.06, 6.28, 39.05], [3.06, 8.23, 38.91], [0.08, 0.18, 38.91], [0.08, 5.29, 37.65], [3.06, 3.12, 37.65], [4.55, 0.06, 37.65], [1.57, 0.06, 37.65], [1.4, 2.0, 37.65], [1.74, 6.41, 37.65], [4.72, 2.0, 37.65], [4.38, 6.41, 37.65], [0.08, 0.18, 36.39], [3.06, 8.23, 36.39], [3.06, 6.28, 36.25], [0.08, 2.13, 36.25], [0.08, 4.09, 36.11], [3.06, 4.32, 36.11], [3.05, 1.15, 34.84], [0.09, 7.21, 34.84], [1.57, 4.23, 34.85], [4.54, 4.23, 34.85], [4.36, 6.13, 34.87], [4.71, 2.28, 34.88], [1.75, 6.13, 34.88], [1.41, 2.29, 34.86], [3.04, 4.31, 33.55], [0.07, 4.08, 33.58], [0.07, 2.16, 33.52], [3.04, 6.24, 33.32], [3.04, 0.02, 33.23], [0.09, 0.26, 33.42], [0.06, 5.3, 32.03], [3.04, 3.09, 32.03], [4.6, 0.0, 32.2], [1.5, 8.28, 32.13], [1.36, 2.03, 32.03], [1.6, 6.48, 32.2], [4.65, 1.96, 32.14], [4.48, 6.5, 32.18], [0.06, 0.22, 30.9], [5.9, 2.04, 30.84], [5.9, 3.88, 30.54]], "relaxed_positions_A": [[4.48, 4.5, 7.7], [2.94, 0.35, 7.7], [0.47, 3.71, 7.19], [0.99, 7.86, 7.19], [4.94, 1.06, 8.26], [2.48, 5.21, 8.25], [1.5, 3.87, 8.46], [5.93, 8.02, 8.47], [2.47, 2.54, 8.62], [4.96, 6.69, 8.63], [0.83, 8.18, 9.89], [0.65, 4.03, 9.89], [2.88, 6.81, 9.99], [4.54, 2.66, 9.99], [1.51, 1.82, 11.05], [5.94, 5.96, 11.05], [3.53, 0.47, 11.2], [3.92, 4.62, 11.2], [2.04, 6.1, 12.38], [5.4, 1.95, 12.38], [4.47, 0.58, 12.56], [2.98, 4.73, 12.56], [5.4, 7.51, 12.73], [2.04, 3.36, 12.73], [3.91, 4.85, 13.93], [3.53, 0.71, 13.93], [5.96, 3.54, 14.04], [1.49, 7.69, 14.04], [4.47, 6.81, 15.13], [2.98, 2.66, 15.13], [0.55, 5.5, 15.24], [0.94, 1.35, 15.24], [5.02, 2.84, 16.43], [2.43, 6.99, 16.43], [1.49, 5.62, 16.61], [0.0, 1.47, 16.61], [2.43, 4.25, 16.78], [5.02, 0.11, 16.78], [0.94, 1.6, 17.98], [0.55, 5.74, 17.98], [2.98, 0.29, 18.08], [4.47, 4.43, 18.08], [1.49, 3.55, 19.18], [0.0, 7.7, 19.18], [3.53, 2.24, 19.28], [3.91, 6.39, 19.28], [2.04, 7.88, 20.48], [5.4, 3.73, 20.48], [4.47, 2.36, 20.66], [2.98, 6.51, 20.66], [5.4, 1.0, 20.83], [2.04, 5.14, 20.83], [3.91, 6.63, 22.03], [3.53, 2.49, 22.03], [5.96, 5.32, 22.13], [1.49, 1.18, 22.13], [4.47, 0.3, 23.23], [2.98, 4.44, 23.23], [0.55, 7.28, 23.33], [0.94, 3.13, 23.33], [5.02, 4.62, 24.53], [2.43, 0.48, 24.53], [1.49, 7.4, 24.71], [0.0, 3.26, 24.71], [2.43, 6.03, 24.88], [5.02, 1.89, 24.88], [0.95, 3.36, 26.06], [0.52, 7.48, 26.05], [2.97, 1.88, 26.33], [4.42, 5.99, 26.42], [1.69, 5.34, 27.12], [5.64, 1.11, 27.15], [3.47, 3.57, 27.78], [4.0, 7.89, 28.02], [1.75, 0.96, 28.38], [5.37, 5.03, 28.37], [4.52, 3.78, 29.15], [2.68, 8.04, 29.02], [5.03, 2.12, 29.17], [1.93, 6.57, 29.01], [3.0, 0.19, 30.6], [3.34, 4.06, 30.3], [5.56, 6.82, 29.62], [1.51, 3.31, 28.93], [0.09, 3.73, 50.43], [0.08, 2.11, 49.98], [0.08, 0.28, 50.04], [0.08, 5.22, 49.13], [3.05, 3.02, 48.78], [4.71, 8.25, 48.71], [1.41, 8.25, 48.71], [1.46, 1.92, 48.79], [1.61, 6.47, 48.78], [4.65, 1.92, 48.8], [4.5, 6.47, 48.79], [0.08, 0.23, 47.45], [3.06, 8.29, 47.79], [3.06, 6.23, 47.65], [0.08, 2.17, 47.36], [0.08, 4.07, 47.36], [3.06, 4.32, 47.39], [3.06, 1.11, 46.1], [0.08, 7.17, 46.03], [1.57, 4.24, 46.08], [4.55, 4.24, 46.08], [4.35, 6.13, 46.07], [4.7, 2.28, 46.05], [1.76, 6.13, 46.06], [1.41, 2.28, 46.05], [3.06, 4.32, 44.82], [0.08, 4.08, 44.82], [0.08, 2.13, 44.68], [3.06, 6.28, 44.68], [3.06, 8.23, 44.54], [0.08, 0.18, 44.54], [0.08, 5.29, 43.27], [3.05, 3.12, 43.27], [4.55, 0.06, 43.27], [1.57, 0.06, 43.27], [1.4, 1.99, 43.27], [1.74, 6.41, 43.27], [4.72, 1.99, 43.27], [4.38, 6.41, 43.27], [0.08, 0.18, 42.01], [3.06, 8.23, 42.01], [3.06, 6.28, 41.87], [0.08, 2.13, 41.87], [0.08, 4.08, 41.73], [3.06, 4.32, 41.73], [3.06, 1.14, 40.47], [0.08, 7.26, 40.47], [1.57, 4.2, 40.47], [4.55, 4.2, 40.47], [4.37, 6.14, 40.47], [4.72, 2.26, 40.47], [1.74, 6.14, 40.47], [1.4, 2.27, 40.47], [3.06, 4.32, 39.21], [0.08, 4.08, 39.21], [0.08, 2.13, 39.07], [3.06, 6.28, 39.07], [3.06, 8.23, 38.93], [0.08, 0.18, 38.92], [0.08, 5.29, 37.66], [3.05, 3.12, 37.66], [4.55, 0.06, 37.66], [1.57, 0.06, 37.66], [1.4, 1.99, 37.66], [1.74, 6.41, 37.66], [4.72, 1.99, 37.66], [4.38, 6.41, 37.66], [0.08, 0.18, 36.4], [3.06, 8.23, 36.4], [3.06, 6.28, 36.26], [0.08, 2.13, 36.26], [0.08, 4.08, 36.12], [3.06, 4.32, 36.12], [3.05, 1.14, 34.86], [0.08, 7.21, 34.87], [1.57, 4.23, 34.87], [4.54, 4.23, 34.86], [4.36, 6.13, 34.87], [4.71, 2.28, 34.88], [1.75, 6.13, 34.88], [1.4, 2.28, 34.86], [3.04, 4.31, 33.56], [0.06, 4.07, 33.59], [0.07, 2.16, 33.53], [3.03, 6.23, 33.33], [3.03, 0.02, 33.23], [0.09, 0.26, 33.43], [0.06, 5.3, 32.04], [3.04, 3.08, 32.04], [4.61, -0.01, 32.22], [1.49, 8.28, 32.14], [1.35, 2.02, 32.02], [1.6, 6.47, 32.2], [4.65, 1.95, 32.14], [4.48, 6.49, 32.18], [0.05, 0.2, 30.9], [5.9, 2.02, 30.85], [5.88, 3.86, 30.54]], "largest_force_eV_per_A": 0.076}, "notes_on_the_results": {"warnings": ["In the slab of MgAl₂O₄, the elements' potentials have shifted from the bulk's by amounts that differ by 0.25 eV, and their mean places its edges.", "MgAl₂O₄'s bare levels, and so the dipole, are those of its partly filled plane, and may be far from a real surface's. So may the line-up, where the crystals hardly bond.", "The joined cell has rearranged, moving an atom of Ag in Ag₂SeO₄ by 1.3 Å, and another search could end elsewhere."]}, "run_times": ["structure search with the learned potential PET-MAD and D3 (182 atoms): 692 s on 16 vCPUs (AMD EPYC).", "r²SCAN+rVV10 potentials and edges of a bulk crystal in our DFT code, 2 runs (14 atoms): 4 to 7 s each on 16 vCPUs (AMD EPYC).", "HSE06 band edges of a bulk crystal in our DFT code, 2 runs (14 atoms): 11 to 20 s each on 16 vCPUs (AMD EPYC, Intel Xeon).", "r²SCAN+rVV10 relaxation of a slab in our DFT code, 3 runs (84 to 182 atoms): 67 to 1,385 s each on 16 vCPUs (AMD EPYC, Intel Xeon).", "r²SCAN+rVV10 single point of a slab in our DFT code, 3 runs (84 to 182 atoms): 67 to 524 s each on 16 vCPUs (AMD EPYC, Intel Xeon)."]}